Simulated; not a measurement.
{"reaction": "Ta(CH3)3Cl2 + N2H4 → Ta(NH2NH)(CH3)2Cl2 + CH4", "what": "Protolysis in the gas: the NH2NH of N2H4 takes the place of CH3 on Ta, and that leaves with its H.", "about": "One reaction of two uncharged molecules in the gas. The first is a precursor for atomic layer or chemical vapour deposition, a fragment of one or the product of its earlier exchanges, and the other a co-reactant, etchant, by-product or radical that it may meet. Such reactions run where doses overlap, and are only analogues of those on a surface. The reaction was listed by rule, so the same pair may react faster in another way, and its molecules may never have been made. Each is taken as a monomer, though some, such as BH3 and many of Al's, dimerise. Formulas show which atoms are joined, and no multiple bonds.", "method": {"program": "PySCF 2.15.1, in Gaussian basis sets with density fitting. Elements beyond Kr have scalar-relativistic core potentials, and lighter ones no relativity.", "search": "The learned potential OrbMol-v2 searched each molecule's shapes, conformers and spins. It sought the path from random guesses with the bonds half made, and by drawing the free molecules together, and followed each saddle down on both sides. Isomers of one complex are taken to interconvert freely.", "structures": "The lowest few forms of each molecule and the lowest path's saddles were relaxed in ωB97X-D3(BJ), in def2-TZVP with def2-SVP on C and H. So were that path's intermediates, and the reactants' complex and the deepest one where the potential binds them by over 34 kJ/mol, in one whole spin. That functional also gave the harmonic vibrations (by finite differences), the dipoles, the Mayer bond orders and the Hirshfeld charges, whose free atoms are spherical, spin-restricted Hartree–Fock ones.", "energies": "Single points on those structures in def2-TZVPD, with no counterpoise correction. ωB97M-V is the main method, and each molecule has the spin that is lowest in it. Open shells are unrestricted, and so is a singlet saddle, pair's complex or molecule with a partly filled d shell, where ωB97X-D3(BJ) finds that lower. Those states were tested for stability only in that functional, from which the others start. The d⁰ molecules of Cr, Ru and Os were tested too, unless a doubt says otherwise, but are taken as open shells only where all four functionals prefer that by 8 kJ/mol or more, since exact exchange favours it. Other singlet molecules are restricted and untested. r²SCAN has no exact exchange, and usually puts barriers too low. Spin–orbit coupling is left out, but for the levels of free O, OH and halogen atoms, which are from separate first-order PBE0 runs in our DFT code.", "CCSD(T)": "On restricted Hartree–Fock orbitals with a frozen core, in def2-TZVPP, plus MP2's change on going to def2-QZVPP. It isn't extrapolated to a complete basis. Transition metals' outer s and p shells, and the d shells of Ga to Br and In to I, are correlated in these valence bases with no counterpoise correction, which overbinds their saddles and complexes (by up to 26 kJ/mol, or 39%, in a few tests in MP2).", "thermal_terms": "Ideal gases at 1 bar, of rigid rotors with unscaled harmonic vibrations, each in one conformer. The entropy of modes under about 100 cm⁻¹ is damped by Grimme's formula. All the methods share these terms.", "rates": "Transition-state theory from the free reactants over each saddle, with Eckart's tunnelling. That is in series with their meeting, as hard spheres 5 Å across, and with the products' parting, by detailed balance with such a meeting (or for a single product, with its falling apart at kT/h). They're forward rates, in the limit of high pressure, with any complex in a steady state. An error of 10 kJ/mol changes one eightfold at 300 °C. The shared entropies' error can be tenfold too, and isn't in the spread."}, "known_errors": ["Against measurements on small molecules, ωB97M-V missed three of our five marks. Its reaction enthalpies are off by 7 kJ/mol on average (8%) in 27 cases with no transition metal, which passed, and by 20 (24%) in 14 with one, which missed. Its 16 rates of abstraction are off threefold on average, which passed. Its 12 other rates are off twentyfold, and their changes between like cases by 106%, which missed. The worst are its only two of transition metals: Ti(NMe2)4 with NH3 is ten million times too slow, for no known reason, and Fe(CO)4 with H2, which changes spin, 20,000 times too fast. Its 20 activation energies are off by 7 kJ/mol (42%), which missed. In that order CCSD(T), which lacks that Ti case, is off by 6%, 16%, elevenfold, eightfold and 21%. Four more cases have no calculated rate. Nearly all the rates are of silanes and germanes, and none is of Mo, W, Ru, Rh or Ir, nor of an exchange between centres, a silylation, an addition to an oxo or a transfer of O.", "In 47 random cases with a rate, most of them small, a separate search from other random starts gave one over ten times higher in 1 (2%), by 300,000 times, and over ten times lower in 2.", "DFT refines only the potential's lowest saddle for a stage, unless that fails. "], "molecules": {"Ta(CH3)3Cl2": {"spin": "singlet", "reacting_bonds": ["Ta–C 2.14 Å, order 1.10"], "charges_e": ["Ta +0.68"], "dipole_D": 0.05, "symmetry_number": 6}, "N2H4": {"spin": "singlet", "reacting_bonds": ["H–N 1.02 Å, order 0.99"], "dipole_D": 2.04, "symmetry_number": 2}, "Ta(NH2NH)(CH3)2Cl2": {"spin": "singlet", "reacting_bonds": ["Ta–N 1.96 Å, order 1.08; summed over that group's 2 donor atoms, 1.51"], "charges_e": ["Ta +0.62"], "dipole_D": 6.53, "symmetry_number": 1}, "CH4": {"spin": "singlet", "reacting_bonds": ["H–C 1.10 Å, order 1.00"], "dipole_D": 0.0, "symmetry_number": 12}}, "reaction_enthalpy_at_298_K_kJ_mol": {"ωB97M-V": -156.6, "PW6B95-D3(BJ)": -161.9, "PBE0-D3(BJ)": -154.6, "r²SCAN-D4": -159.7, "CCSD(T)": -164.9, "range": "10.3 kJ/mol, 6% of their mean size", "signs": "agree"}, "of_which_zero_point_kJ_mol": 3.5, "reaction_entropy_at_298_K_J_mol_K": -35.6, "ωB97M-V_reaction_free_energy_at_1_bar_kJ_mol": {"100 °C": -144.0, "200 °C": -141.4, "300 °C": -138.9, "400 °C": -136.5}, "paths": [{"whole_spin": "singlet", "tries": 164, "path": "The lowest found. A lower one may exist.", "stages": [{"saddle_between": "the reactants' complex and the products' complex, by descents on the potential, whose saddle is like this one", "imaginary_mode_cm-1": "1431i", "enthalpy_over_the_free_reactants_at_298_K_kJ_mol": {"ωB97M-V": 17.0, "PW6B95-D3(BJ)": 13.9, "PBE0-D3(BJ)": 10.0, "r²SCAN-D4": 7.7, "CCSD(T)": 7.5, "range": "9.5 kJ/mol, 85% of their mean size", "signs": "agree"}, "of_which_zero_point_kJ_mol": 5.5, "entropy_at_298_K_J_mol_K": -206.6, "parting": ["Ta–C 2.41 Å, order 0.63", "H–N 1.25 Å, order 0.41"], "forming": ["Ta–N 2.18 Å, order 0.56; summed over that group's 2 donor atoms, 1.04", "H–C 1.43 Å, order 0.43"], "other_bonds_between_the_two": ["Ta–H 2.09 Å, order 0.13"], "charge_on_the_first_reactants_atoms_e": -0.26, "structure_Å": "Ta 0.00 0.00 0.00; C 1.69 1.18 0.72; H 2.49 0.93 0.01; H 1.54 2.27 0.71; H 2.04 0.88 1.72; C -1.63 -1.15 0.89; H -1.68 -2.04 0.24; H -2.62 -0.67 0.89; H -1.42 -1.51 1.91; C -0.97 1.45 1.67; H -0.57 2.47 1.75; H -2.00 1.42 2.07; H -0.39 0.81 2.35; Cl 1.28 -1.82 0.74; Cl 0.30 -0.73 -2.24; N -1.65 1.15 -0.85; H -2.31 0.95 -1.58; H -1.59 1.29 0.39; N -0.48 1.85 -1.21; H -0.47 2.82 -0.91; H -0.22 1.74 -2.19"}], "lowest_complexes_found": [{"what": "the reactants' complex", "enthalpy_over_the_free_reactants_at_298_K_kJ_mol": {"ωB97M-V": -65.3, "PW6B95-D3(BJ)": -58.7, "PBE0-D3(BJ)": -54.3, "r²SCAN-D4": -53.1, "range": "12.2 kJ/mol, 21% of their mean size", "signs": "agree"}, "entropy_at_298_K_J_mol_K": -194.1, "parting": ["Ta–C 2.18 Å, order 1.10", "H–N 1.01 Å, order 0.94"], "forming": ["Ta–N 2.32 Å, order 0.38; summed over that group's 2 donor atoms, 0.75", "H–C 3.33 Å, order 0.00"], "charge_on_the_first_reactants_atoms_e": -0.42}]}], "rates": {"°C": [100, 200, 300, 400], "log10_rate_constant_cm3_per_molecule_and_s": {"ωB97M-V": [-18.9, -18.3, -17.8, -17.4], "PW6B95-D3(BJ)": [-18.5, -18.0, -17.5, -17.2], "PBE0-D3(BJ)": [-18.0, -17.5, -17.2, -16.9], "r²SCAN-D4": [-17.7, -17.3, -17.0, -16.7], "CCSD(T)": [-17.6, -17.3, -16.9, -16.7], "range": [1.3, 1.0, 0.9, 0.7]}, "ωB97M-V_log10_chance_per_collision": [-9.5, -8.9, -8.5, -8.1], "ωB97M-V_limited_at_300_°C_by": "a saddle", "ωB97M-V_tunnelling_factor_at_the_highest_saddle": [3.6, 2.2, 1.7, 1.5]}, "run_times": ["search over shapes, conformers and spins, with the learned potential OrbMol-v2, 4 runs (5 to 16 atoms): 9 to 103 s each on 4 vCPUs (AMD EPYC, Intel Xeon).", "ωB97X-D3(BJ) relaxations and vibrations, and single points in four functionals, in PySCF, 2 runs (15 to 16 atoms): 556 to 1,477 s each on 8 vCPUs (AMD EPYC).", "ωB97X-D3(BJ) relaxations and vibrations, and single points in four functionals, in PySCF, 2 runs (5 to 6 atoms): 15 to 35 s each on 4 vCPUs (AMD EPYC).", "search for a reaction's path, with the learned potential OrbMol-v2, 2 runs (21 atoms): 565 to 622 s each on 16 vCPUs (AMD EPYC, Intel Xeon).", "ωB97X-D3(BJ) saddle search and vibrations, and single points in four functionals, in PySCF (21 atoms): 1,305 s on 8 vCPUs (AMD EPYC).", "ωB97X-D3(BJ) relaxation of a complex, its vibrations, and single points in four functionals, in PySCF (21 atoms): 1,956 s on 8 vCPUs (AMD EPYC).", "CCSD(T) in a triple-zeta basis, and MP2 in that and a quadruple-zeta one, in PySCF, 2 runs (16 to 21 atoms): 3,229 to 7,766 s each on 32 vCPUs (AMD EPYC, Intel Xeon).", "CCSD(T) in a triple-zeta basis, and MP2 in that and a quadruple-zeta one, in PySCF (15 atoms): 2,307 s on 16 vCPUs (AMD EPYC).", "CCSD(T) in a triple-zeta basis, and MP2 in that and a quadruple-zeta one, in PySCF, 2 runs (5 to 6 atoms): 7 to 22 s each on 4 vCPUs (AMD EPYC)."]}